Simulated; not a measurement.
{"material": "amorphous Si₅₉Al₂₉Y₇Ti₅ oxynitride with 28% N", "family": "silicate, aluminate and oxynitride glasses", "design": {"Al": 29, "Mg": 0, "Sr": 0, "La": 0, "Y": 7, "Sc": 0, "Ta": 0, "Ti": 5, "nitrogen": 28}, "nominal_atomic_percent": {"Si": 22.72, "Al": 11.17, "Y": 2.7, "Ti": 1.93, "O": 44.27, "N": 17.22}, "method": "One small cell of this glass, which a learned potential quenched from the melt. r²SCAN in the DFT code relaxed the atoms without spin, in a cell whose volume the potential had set, and HSE06 was run on the result. A gap lies between a cell's highest filled and lowest empty levels at Γ, so tail and defect states count. The formation energy is from the elements' crystals and O₂ and N₂ molecules, with no correction. The quench is many orders of magnitude faster than any real melt's, and the glass has no hydrogen or pores, so a deposited film may be denser or lighter. This composition may crystallise, unmix or lose nitrogen when it is really melted.", "check_against_measurements": "None of these values has been checked against measurements.", "atoms_in_the_cell": {"Al": 8, "N": 14, "O": 34, "Si": 18, "Ti": 2, "Y": 2}, "shows_crystalline_order": false, "formation_energy_ev_per_atom": -2.385, "r2scan_gap_ev": 3.383, "hse06_gap_ev": 4.556, "relaxation": {"converged": true, "steps": 8, "energy_change_ev": -0.147, "largest_force_left_ev_per_angstrom": 0.049}, "structure_from_the_learned_potential": {"cubic_cell_side_angstrom": 9.967, "positions_angstrom": {"Al": [[1.505, 5.165, 2.605], [6.399, 2.563, 5.565], [1.191, 2.207, 3.15], [8.929, 1.707, 6.334], [1.932, 6.989, 9.638], [2.413, 4.165, 0.522], [2.771, 8.588, 6.975], [5.486, 1.2, 2.876]], "N": [[6.414, 5.094, 0.946], [0.434, 2.173, 7.291], [0.949, 6.385, 8.192], [8.006, 3.233, 5.956], [2.609, 4.084, 7.003], [8.85, 8.136, 6.923], [8.95, 0.307, 5.028], [4.945, 0.252, 8.92], [8.005, 5.948, 4.655], [5.385, 2.183, 1.262], [0.425, 7.621, 4.508], [4.906, 3.582, 5.801], [4.474, 9.035, 6.301], [1.91, 2.744, 4.759]], "O": [[1.761, 3.156, 9.342], [4.117, 1.929, 3.643], [8.594, 7.536, 2.284], [1.825, 5.802, 0.99], [1.32, 9.253, 6.349], [0.9, 8.302, 0.777], [8.38, 5.63, 7.267], [3.052, 8.299, 4.164], [5.452, 7.252, 4.597], [0.331, 4.626, 5.867], [8.836, 6.962, 9.561], [3.278, 9.449, 1.053], [6.26, 1.146, 6.633], [2.953, 8.363, 8.753], [5.069, 4.371, 3.091], [3.269, 5.886, 8.796], [1.267, 0.707, 2.213], [9.84, 5.4, 2.877], [3.629, 1.542, 7.021], [7.972, 0.774, 2.11], [2.48, 5.739, 3.913], [5.009, 7.662, 0.305], [9.508, 1.97, 0.071], [6.823, 1.803, 3.972], [4.991, 2.996, 8.582], [8.595, 9.383, 0.199], [5.342, 9.518, 3.458], [5.859, 6.213, 8.011], [2.63, 6.847, 6.263], [9.445, 2.427, 3.379], [7.174, 1.524, 9.474], [1.955, 3.522, 2.155], [1.481, 0.543, 9.433], [4.082, 4.44, 0.637]], "Si": [[2.302, 5.671, 7.476], [8.654, 4.767, 5.851], [4.893, 0.477, 7.166], [2.074, 7.117, 4.669], [0.784, 1.96, 8.958], [1.709, 9.846, 0.937], [9.246, 6.649, 3.665], [1.275, 3.287, 6.217], [4.053, 3.128, 7.201], [4.598, 8.658, 4.587], [5.571, 1.762, 9.575], [9.164, 8.004, 0.772], [8.31, 0.981, 0.509], [4.177, 8.954, 9.751], [9.828, 8.872, 5.724], [5.338, 3.888, 1.521], [8.391, 1.262, 3.65], [9.316, 6.84, 7.949]], "Ti": [[3.683, 3.467, 4.339], [5.226, 5.899, 9.613]], "Y": [[6.42, 6.201, 2.939], [6.789, 7.186, 6.405]]}}, "structure_relaxed_by_dft": {"cubic_cell_side_angstrom": 9.967, "positions_angstrom": {"Al": [[1.485, 5.159, 2.588], [6.412, 2.562, 5.587], [1.194, 2.176, 3.171], [8.955, 1.714, 6.324], [1.932, 6.952, 9.633], [2.423, 4.085, 0.548], [2.753, 8.591, 6.971], [5.477, 1.25, 2.877]], "N": [[6.395, 5.134, 0.916], [0.445, 2.16, 7.303], [0.946, 6.396, 8.176], [8.023, 3.227, 5.979], [2.619, 4.078, 7.031], [8.841, 8.162, 6.941], [8.956, 0.33, 5.029], [4.948, 0.245, 8.913], [8.018, 5.95, 4.678], [5.397, 2.193, 1.248], [0.409, 7.622, 4.532], [4.915, 3.559, 5.802], [4.466, 9.026, 6.296], [1.906, 2.736, 4.773]], "O": [[1.856, 3.035, 9.364], [4.073, 1.945, 3.616], [8.592, 7.548, 2.307], [1.845, 5.743, 0.962], [1.312, 9.279, 6.359], [0.927, 8.248, 0.811], [8.381, 5.642, 7.29], [3.039, 8.316, 4.146], [5.473, 7.292, 4.548], [0.335, 4.617, 5.893], [8.841, 6.983, 9.572], [3.274, 9.49, 1.047], [6.266, 1.107, 6.605], [2.929, 8.38, 8.753], [5.042, 4.358, 3.043], [3.291, 5.937, 8.755], [1.23, 0.675, 2.215], [9.829, 5.416, 2.874], [3.634, 1.524, 7.018], [7.946, 0.803, 2.11], [2.455, 5.752, 3.892], [4.96, 7.673, 0.338], [9.513, 2.011, 0.088], [6.822, 1.845, 3.969], [5.05, 2.962, 8.553], [8.68, 9.41, 0.23], [5.308, 9.581, 3.468], [5.881, 6.244, 8.017], [2.626, 6.852, 6.239], [9.449, 2.442, 3.381], [7.186, 1.469, 9.467], [1.952, 3.51, 2.182], [1.406, 0.481, 9.433], [4.089, 4.425, 0.562]], "Si": [[2.305, 5.68, 7.469], [8.664, 4.769, 5.891], [4.895, 0.466, 7.155], [2.063, 7.127, 4.646], [0.785, 1.933, 8.966], [1.688, 9.826, 0.94], [9.248, 6.651, 3.678], [1.292, 3.282, 6.235], [4.07, 3.103, 7.2], [4.584, 8.67, 4.568], [5.589, 1.747, 9.574], [9.18, 8.002, 0.8], [8.335, 0.999, 0.527], [4.15, 8.965, 9.74], [9.822, 8.891, 5.735], [5.336, 3.902, 1.472], [8.384, 1.29, 3.64], [9.307, 6.855, 7.961]], "Ti": [[3.667, 3.46, 4.358], [5.208, 5.929, 9.597]], "Y": [[6.415, 6.124, 2.946], [6.773, 7.239, 6.403]]}}, "run_times": ["a learned potential's quench at 7 K/ps in LAMMPS, 4 melts to a run, 4 runs (397 to 400 atoms): 5,214 to 5,446 s each on 4 vCPUs (AMD EPYC).", "a learned potential's quench of 6 small cells in LAMMPS (78 atoms): 355 s on 4 vCPUs (AMD EPYC).", "r²SCAN relaxation, 6 runs (78 to 80 atoms): 28 to 63 s each on 16 vCPUs (Intel Xeon).", "r²SCAN single point, 6 runs (78 to 80 atoms): 9 to 13 s each on 16 vCPUs (Intel Xeon).", "HSE06 single point, 6 runs (78 to 80 atoms): 20 to 30 s each on 16 vCPUs (AMD EPYC, Intel Xeon)."]}